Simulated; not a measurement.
{"series": "Diffusion of Sc along interfaces of Rh (fcc)", "what_changes": "the liner or cap", "about": "These values are gathered from the members' own records, and the series may have further members that aren't given here. A pair of members is compared in the methods that have both. The methods disagree on it if two put it in opposite orders, each by more than any stated margin, and it's otherwise too close to tell if one is within that margin. Signs are counted likewise. A percentage is null where the mean size is within the margin. Agreement between methods doesn't show that they're right.", "quantities": [{"quantity": "activation energy in the easiest direction, in eV", "methods_and_checks": ["r²SCAN forms and saddles in the DFT code, from a learned potential's search, with the other methods as single points on those structures, scaled to their own lattices. They're at 0 K, with one defect in a small periodic cell. Each activation energy counts from the lowest state in its own cell, so an interface that binds the mover can have a higher one than the crystal and still carry more. H, B, C, N and O were made to travel only as interstitials. Guests weren't tried inside the liner or cap. This sort missed its lab check, of activation energies along wires' interfaces. Differences between liners or caps were off by 0.39 eV, or 128% of their measured size. Real liners and caps are often amorphous, and ours are crystals."], "members": [{"member": "coincidence interface of Rh(111) with O-terminated α-quartz SiO2(0001)", "note": "For Sc in place of Rh, with one Rh vacancy, at the interface: at its highest point in either direction the two sides have sheared by 0.4 Å, which one defect couldn't do to a wide interface, so that barrier may depend on the cell's width. For Sc as an interstitial, or on a site beside an interstitial Rh atom, at the interface: the host can rebuild around it into a structure that is 0.46 eV lower in r²SCAN, at the relaxations' settings. That was set aside, so its forms here are only metastable, and a route through rebuilt ones might have a lower top.", "r²SCAN": 2.3, "PBEsol": 2.56, "RPBE": 2.61}, {"member": "coincidence interface of Rh(111) with Ti-terminated TiN(111)", "note": "For Sc in place of Rh, with one Rh vacancy, at the interface: the host can rebuild around it into a structure that is 0.62 eV lower in r²SCAN, at the relaxations' settings. That was set aside, so its forms here are only metastable, and a route through rebuilt ones might have a lower top.", "r²SCAN": 3.14, "PBEsol": 3.45, "RPBE": 2.92}, {"member": "coincidence interface of Rh(111) with β-Si3N4(0001)", "r²SCAN": 2.95, "PBEsol": 3.1, "RPBE": 2.59}], "agreement": {"margin": 0.05, "all methods": {"on_each_member's_sign": {"agree": 3, "disagree": 0}, "on_each_pair's_order": {"agree": 2, "disagree": 0, "too_close_to_tell": 1}}, "PBEsol against r²SCAN": {"on_each_member's_sign": {"agree": 3, "disagree": 0}, "on_each_pair's_order": {"agree": 3, "disagree": 0}, "mean_difference": 0.24, "mean_absolute_difference_as_percent_of_the_mean_size": 8.6, "mean_absolute_difference_in_changes_between_members_as_percent_of_their_mean_size": 19.0}, "RPBE against r²SCAN": {"on_each_member's_sign": {"agree": 3, "disagree": 0}, "on_each_pair's_order": {"agree": 2, "disagree": 0, "too_close_to_tell": 1}, "mean_difference": -0.09, "mean_absolute_difference_as_percent_of_the_mean_size": 10.6, "mean_absolute_difference_in_changes_between_members_as_percent_of_their_mean_size": 79.8}}}, {"quantity": "segregation energy of the lowest state, in eV (negative where it's bound)", "methods_and_checks": ["r²SCAN forms and saddles in the DFT code, from a learned potential's search, with the other methods as single points on those structures, scaled to their own lattices. They're at 0 K, with one defect in a small periodic cell. Each activation energy counts from the lowest state in its own cell, so an interface that binds the mover can have a higher one than the crystal and still carry more. H, B, C, N and O were made to travel only as interstitials. Guests weren't tried inside the liner or cap. This sort missed its lab check, of activation energies along wires' interfaces. Differences between liners or caps were off by 0.39 eV, or 128% of their measured size. Real liners and caps are often amorphous, and ours are crystals."], "members": [{"member": "coincidence interface of Rh(111) with O-terminated α-quartz SiO2(0001)", "note": "For Sc in place of Rh, with one Rh vacancy, at the interface: at its highest point in either direction the two sides have sheared by 0.4 Å, which one defect couldn't do to a wide interface, so that barrier may depend on the cell's width. For Sc as an interstitial, or on a site beside an interstitial Rh atom, at the interface: the host can rebuild around it into a structure that is 0.46 eV lower in r²SCAN, at the relaxations' settings. That was set aside, so its forms here are only metastable, and a route through rebuilt ones might have a lower top.", "r²SCAN": -3.66, "PBEsol": -3.72, "RPBE": -3.74}, {"member": "coincidence interface of Rh(111) with Ti-terminated TiN(111)", "note": "For Sc in place of Rh, with one Rh vacancy, at the interface: the host can rebuild around it into a structure that is 0.62 eV lower in r²SCAN, at the relaxations' settings. That was set aside, so its forms here are only metastable, and a route through rebuilt ones might have a lower top.", "r²SCAN": 0.0, "PBEsol": -0.06, "RPBE": -0.05}, {"member": "coincidence interface of Rh(111) with β-Si3N4(0001)", "r²SCAN": -1.53, "PBEsol": -1.56, "RPBE": -1.28}], "agreement": {"margin": 0.05, "all methods": {"on_each_member's_sign": {"agree": 2, "disagree": 0, "too_close_to_tell": 1}, "on_each_pair's_order": {"agree": 3, "disagree": 0}}, "PBEsol against r²SCAN": {"on_each_member's_sign": {"agree": 2, "disagree": 0, "too_close_to_tell": 1}, "on_each_pair's_order": {"agree": 3, "disagree": 0}, "mean_difference": -0.05, "mean_absolute_difference_as_percent_of_the_mean_size": 2.9, "mean_absolute_difference_in_changes_between_members_as_percent_of_their_mean_size": 0.8}, "RPBE against r²SCAN": {"on_each_member's_sign": {"agree": 2, "disagree": 0, "too_close_to_tell": 1}, "on_each_pair's_order": {"agree": 3, "disagree": 0}, "mean_difference": 0.04, "mean_absolute_difference_as_percent_of_the_mean_size": 7.3, "mean_absolute_difference_in_changes_between_members_as_percent_of_their_mean_size": 9.0}}}, {"quantity": "activation energy in the easiest direction less the perfect crystal's, in eV"}, {"quantity": "activation energy of that mover's dilute flux in the easiest direction less the perfect crystal's, in eV (with the segregation energy counted)"}]}